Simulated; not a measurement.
{"material": "P4₂/mnm MgF₂(101) on I-42d CuGaTe₂(110)", "family": "junctions of semiconductors and insulators", "design": {"substrate": "CuGaTe2", "film": "MgF2", "fit": 1}, "method": "One abrupt interface between two stoichiometric slabs in vacuum, at 0 K, with the film strained to the substrate. Indices are on the axes of each space group's standard setting. Each crystal was relaxed beforehand in r²SCAN+rVV10 in VASP. The learned potential PET-MAD ranked its faces and endings, and with D3 chose the arrangement, and but for magnetic metals and some other magnets set the film's thinning and inner displacements and each slab's far face, which DFT holds as they are. r²SCAN+rVV10 in our DFT code (PAW, 480 eV, dipole correction) relaxed up to 6 Å on each side of the interface, and the same atoms of each slab alone, for up to three pairs of endings. The values are those of the pair with the highest work of separation less the cost of its two cuts, which is the potential's less what the bare slabs gain in DFT. Band edges are those of the unstrained bulk crystals in HSE06, plus any spin–orbit shift from r²SCAN in VASP, lined up by the atoms' potentials in each slab's middle, and followed to the interface along any field there.", "check_against_measurements": {"summary": "The valence offsets were compared with published measurements on 103 pairs, whatever face was measured, and the conduction offsets on 40, many of them derived from measured gaps. They were 0.91 and 0.93 eV off (root mean square). Half of the valence offsets were within 0.38 eV, but 19 missed by over 1 eV, and the worst by 3.9 eV. Sorted afterwards, those with a face that is said to be made neutral by a partly filled plane, or with a warning of a field, did no better than predicting no change, and those with a gap of over 6 eV were about 1.2 eV off. The work and the dipole are unchecked. About a fifth of the library was added after this comparison: most of its magnets, ordered alloys and semimetals, every crystal of over 24 atoms, and those with Pr, Nd or a noble gas.", "properties": {"valence offset": {"bar": "missed, with a mean error in a change of 0.92 eV, against a bar of 0.35 and 1.76 for predicting no change", "least_change_taken_as_resolved": "0.95 eV"}, "conduction offset": {"bar": "missed, with a mean error in a change of 0.70 eV, against a bar of 0.35 and 1.42 for predicting no change", "least_change_taken_as_resolved": "0.95 eV"}}}, "known_limit": "Our DFT code often warns that a k-mesh, which is shifted off Γ, lacks the crystal's symmetry. For 107 bulk crystals with that warning, the HSE06 gaps were within 0.1 eV of VASP's. Its effect on the slabs is untested.", "warnings": ["Nothing tests how far the two crystals would react in time, or whether this interface could be grown. Other faces, endings or oxygen contents can give very different values."], "caution": "Some of these results are doubtful; see the notes after them.", "substrate": {"formula": "CuGaTe2", "space_group": "I-42d", "lattice_lengths_A": [6.003, 6.003, 11.971], "face": "(110)", "cells_in_the_ending": 1, "outer_planes_before_relaxing": "CuGaTe₂, CuGaTe₂ at 2.2 Å", "on_the_relaxed_bare_face": "each element's outermost atom lies at a depth of 0.0 Å for Te, 0.9 Å for Ga and 0.9 Å for Cu", "hse06_gap_eV": 1.2, "r2scan_rvv10_gap_without_spin_orbit_coupling_eV": 0.78, "spin_orbit_coupling_included": true, "bare_ionisation_energy_eV": 4.98, "bare_electron_affinity_eV": 3.78}, "film": {"formula": "MgF2", "space_group": "P4_2/mnm", "lattice_lengths_A": [4.586, 4.586, 3.027], "face": "(101)", "cells_in_the_ending": 1, "outer_planes_before_relaxing": "F₂, Mg₂ at 0.8 Å, F₂ at 1.5 Å, F₂ at 2.5 Å", "on_the_relaxed_bare_face": "each element's outermost atom lies at a depth of 0.0 Å for F and 0.8 Å for Mg", "note": "The lattice lengths are the unstrained crystal's, and the bare levels the strained film's.", "hse06_gap_eV": 9.63, "r2scan_rvv10_gap_without_spin_orbit_coupling_eV": 8.14, "spin_orbit_coupling_included": false, "bare_ionisation_energy_eV": 10.62, "bare_electron_affinity_eV": 0.99}, "fit": "4 cells of MgF₂(101) on 2 of CuGaTe₂(110), with [11-1] along [1-11], in 101.6 Å² and 280 atoms; the film is strained by +2.6% and −1.7% in the plane and −0.2% along its normal", "values": {"valence_offset_eV": -5.79, "conduction_offset_eV": 2.64, "work_of_separation_J_per_m2": 0.22, "shortest_distance_across_A": 1.89, "interface_dipole_eV": -0.15, "alignment": "straddling (type I), with the lower conduction edge in CuGaTe₂ and the higher valence edge in CuGaTe₂"}, "standard_errors": {}, "definitions": {"valence_offset_eV": "The film's valence edge less the substrate's.", "conduction_offset_eV": "The film's conduction edge less the substrate's.", "work_of_separation_J_per_m2": "The energy to part the interface into two relaxed slabs, with the film still strained.", "shortest_distance_across_A": "The shortest distance between an atom of the substrate and one of the film.", "interface_dipole_eV": "How far joining raises the film's levels against the substrate's, from where a common vacuum level puts them."}, "search": ["the learned potential PET-MAD, with D3's dispersion, relaxed 32 placings, and has a work of separation of 0.23 J/m² for this one", "CuGaTe₂ ends, before relaxing and in one cell of its face, in CuGaTe₂, CuGaTe₂ at 2.2 Å", "MgF₂ ends, before relaxing and in one cell of its face, in F₂, Mg₂ at 0.8 Å, F₂ at 1.5 Å, F₂ at 2.5 Å"], "other_endings": [], "bonding": "shortest distance across 1.89 Å (F–Ga, the film's atom first); contacts within 1.17 times their covalent radii and 0.7 Å of both atoms' shortest: F–Ga 1.0 per nm² at 1.89 Å, Mg–Te 2.0 per nm² at 3.04–3.12 Å", "structure": {"cell_A": [[7.338, 0.0, 0.0], [2.484, 13.85, 0.0], [0.0, 0.0, 57.6]], "symbols": "Te Cu Ga Te Te Cu Ga Te Te Cu Ga Te Te Cu Ga Te Te Cu Ga Te Te Cu Ga Te Te Cu Ga Te Te Cu Ga Te Te Cu Ga Te Te Cu Ga Te Te Cu Ga Te Te Cu Ga Te Te Cu Ga Te Te Cu Ga Te Te Cu Ga Te Te Cu Ga Te Te Cu Ga Te Te Cu Ga Te Te Cu Ga Te Te Cu Ga Te Te Cu Ga Te Te Cu Ga Te F F Mg Mg F F F F Mg Mg F F F F Mg Mg F F F F Mg Mg F F F F Mg Mg F F F F Mg Mg F F F F Mg Mg F F F F Mg Mg F F F F Mg Mg F F F F Mg Mg F F F F Mg Mg F F F F Mg Mg F F F F Mg Mg F F F F Mg Mg F F F F Mg Mg F F F F Mg Mg F F F F Mg Mg F F F F Mg Mg F F F F Mg Mg F F F F Mg Mg F F F F Mg Mg F F F F Mg Mg F F F F Mg Mg F F F F Mg Mg F F F F Mg Mg F F F F Mg Mg F F F F Mg Mg F F F F Mg Mg F F F F Mg Mg F F F F Mg Mg F F F F Mg Mg F F F F Mg Mg F F", "substrate_atoms": 88, "positions_from_the_learned_potential_A": [[7.25, 2.7, 7.44], [2.1, 3.82, 8.13], [6.86, 0.21, 8.1], [2.34, 6.11, 7.16], [3.66, 2.52, 9.6], [1.43, 6.84, 9.45], [6.1, 3.53, 9.64], [6.24, 6.15, 9.69], [2.49, 6.08, 11.69], [7.34, 0.01, 11.74], [2.46, 3.44, 11.75], [7.3, 2.58, 11.8], [6.1, 6.02, 13.82], [6.12, 3.46, 13.87], [3.67, -0.0, 13.87], [3.7, 2.64, 13.92], [7.37, 2.64, 15.95], [2.46, 3.46, 16.0], [0.0, 0.0, 16.0], [2.43, 6.02, 16.04], [3.65, 2.56, 18.07], [3.67, -0.0, 18.12], [6.12, 3.46, 18.12], [6.16, 6.1, 18.17], [2.49, 6.1, 20.19], [0.0, 0.0, 20.24], [2.46, 3.46, 20.24], [7.32, 2.56, 20.29], [6.1, 6.02, 22.31], [6.12, 3.46, 22.36], [3.67, -0.0, 22.36], [3.7, 2.64, 22.41], [7.35, 2.64, 24.44], [2.42, 3.49, 24.46], [0.0, 0.0, 24.49], [2.45, 6.05, 24.56], [3.65, 2.49, 26.48], [1.4, 6.92, 26.77], [6.1, 3.48, 26.63], [6.26, 6.1, 26.62], [2.41, 6.06, 28.98], [6.84, 0.09, 28.19], [2.16, 3.68, 28.21], [7.24, 2.52, 28.8], [4.82, 9.63, 7.44], [7.01, 10.75, 8.13], [4.43, 7.13, 8.1], [7.25, 13.03, 7.16], [8.57, 9.44, 9.6], [6.34, 13.76, 9.45], [3.67, 10.45, 9.64], [3.81, 13.07, 9.69], [7.4, 13.01, 11.69], [4.91, 6.94, 11.74], [7.37, 10.37, 11.75], [4.88, 9.5, 11.8], [3.68, 12.94, 13.82], [3.7, 10.39, 13.87], [8.58, 6.92, 13.87], [8.62, 9.56, 13.92], [4.95, 9.56, 15.95], [7.37, 10.39, 16.0], [4.91, 6.92, 16.0], [7.35, 12.94, 16.04], [8.56, 9.48, 18.07], [8.58, 6.92, 18.12], [3.7, 10.39, 18.12], [3.73, 13.02, 18.17], [7.4, 13.02, 20.19], [4.91, 6.92, 20.24], [7.37, 10.39, 20.24], [4.89, 9.48, 20.29], [3.68, 12.94, 22.31], [3.7, 10.39, 22.36], [8.58, 6.92, 22.36], [8.62, 9.56, 22.41], [4.94, 9.56, 24.4], [7.36, 10.38, 24.49], [4.94, 6.93, 24.5], [7.34, 12.95, 24.56], [8.51, 9.49, 26.58], [6.21, 13.79, 26.73], [3.64, 10.39, 26.53], [3.74, 13.02, 26.64], [7.13, 13.1, 29.03], [4.49, 7.07, 28.08], [7.16, 10.55, 28.6], [4.75, 9.51, 28.68], [7.22, 2.61, 50.35], [1.75, 4.69, 50.44], [2.39, 6.25, 49.62], [1.59, 2.99, 49.61], [3.56, 3.21, 48.95], [1.75, 1.13, 48.94], [1.2, 3.65, 47.82], [3.01, 5.73, 47.84], [6.7, 3.96, 47.12], [3.06, 3.93, 47.12], [4.89, 4.25, 46.36], [3.07, 2.17, 46.34], [2.52, 4.67, 45.34], [7.4, 3.28, 45.36], [8.03, 4.97, 44.58], [4.36, 4.97, 44.58], [1.91, 1.81, 43.82], [4.36, 3.2, 43.81], [3.82, 5.72, 42.82], [1.36, 4.33, 42.84], [1.99, 6.02, 42.06], [1.37, 2.56, 42.06], [3.21, 2.86, 41.3], [1.37, 0.79, 41.28], [0.83, 3.31, 40.3], [2.66, 5.38, 40.32], [6.34, 3.61, 39.54], [2.67, 3.61, 39.54], [4.51, 3.91, 38.78], [2.68, 1.84, 38.76], [2.13, 4.36, 37.78], [7.01, 2.97, 37.8], [7.64, 4.66, 37.02], [3.97, 4.66, 37.02], [1.53, 1.5, 36.24], [4.01, 2.87, 36.23], [3.43, 5.34, 35.23], [0.96, 4.0, 35.26], [1.62, 5.68, 34.5], [0.98, 2.24, 34.47], [2.84, 2.53, 33.76], [5.32, 3.91, 33.73], [7.81, 2.96, 32.63], [2.2, 5.07, 32.64], [2.82, 6.85, 31.99], [2.43, 3.22, 31.99], [4.14, 3.56, 31.21], [2.25, 1.52, 31.13], [5.41, 12.99, 50.35], [4.79, 1.22, 50.44], [5.44, 2.79, 49.62], [7.12, 13.37, 49.61], [9.09, 13.6, 48.95], [7.28, 11.52, 48.94], [4.25, 0.19, 47.82], [6.06, 2.26, 47.84], [2.41, 0.5, 47.12], [6.11, 0.47, 47.12], [0.6, 0.79, 46.36], [8.6, 12.55, 46.34], [5.56, 1.21, 45.34], [5.59, 13.67, 45.36], [3.74, 1.51, 44.58], [7.4, 1.51, 44.58], [7.44, 12.2, 43.82], [2.56, 13.59, 43.81], [6.86, 2.26, 42.82], [4.41, 0.87, 42.84], [5.04, 2.56, 42.06], [6.9, 12.95, 42.06], [8.74, 13.25, 41.3], [6.91, 11.17, 41.28], [6.36, 13.7, 40.3], [5.71, 1.92, 40.32], [2.05, 0.15, 39.54], [5.72, 0.15, 39.54], [0.22, 0.45, 38.78], [8.21, 12.22, 38.76], [5.18, 0.9, 37.78], [5.21, 13.36, 37.8], [3.35, 1.2, 37.02], [7.02, 1.2, 37.02], [7.06, 11.89, 36.24], [9.53, 13.27, 36.2], [6.49, 1.9, 35.21], [4.03, 0.52, 35.21], [4.68, 2.23, 34.48], [6.56, 12.58, 34.44], [8.4, 12.89, 33.61], [1.05, 0.45, 33.72], [6.07, 13.31, 32.56], [5.35, 1.64, 32.63], [5.94, 3.44, 31.92], [7.94, 13.74, 31.91], [9.71, 13.8, 31.21], [7.98, 9.93, 30.18], [8.46, 9.53, 50.35], [2.99, 11.61, 50.44], [3.63, 13.18, 49.62], [2.83, 9.91, 49.61], [4.8, 10.14, 48.95], [2.99, 8.05, 48.94], [2.44, 10.57, 47.82], [4.25, 12.65, 47.84], [7.94, 10.89, 47.12], [4.3, 10.86, 47.12], [6.13, 11.18, 46.36], [4.31, 9.09, 46.34], [3.76, 11.6, 45.34], [8.64, 10.21, 45.36], [9.27, 11.9, 44.58], [5.6, 11.9, 44.58], [3.15, 8.73, 43.82], [5.6, 10.12, 43.81], [5.06, 12.65, 42.82], [2.6, 11.26, 42.84], [3.23, 12.95, 42.06], [2.61, 9.48, 42.06], [4.45, 9.78, 41.3], [2.62, 7.71, 41.28], [2.07, 10.24, 40.3], [3.9, 12.31, 40.32], [7.58, 10.54, 39.54], [3.91, 10.54, 39.54], [5.75, 10.83, 38.78], [3.92, 8.76, 38.76], [3.37, 11.29, 37.78], [8.25, 9.9, 37.8], [8.88, 11.59, 37.02], [5.21, 11.59, 37.02], [2.77, 8.45, 36.29], [5.28, 9.8, 36.28], [4.72, 12.26, 35.19], [2.19, 10.95, 35.26], [2.89, 12.59, 34.45], [2.27, 9.17, 34.52], [4.12, 9.54, 33.87], [6.72, 10.77, 33.74], [1.82, 9.94, 32.7], [3.61, 11.98, 32.64], [4.17, 13.76, 31.95], [3.85, 10.14, 32.05], [5.62, 10.57, 31.42], [3.62, 8.42, 31.32], [4.17, 6.07, 50.35], [6.04, 8.15, 50.44], [6.68, 9.71, 49.62], [5.88, 6.45, 49.61], [7.85, 6.68, 48.95], [6.04, 4.59, 48.94], [5.49, 7.11, 47.82], [7.3, 9.19, 47.84], [3.65, 7.42, 47.12], [7.35, 7.39, 47.12], [1.84, 7.72, 46.36], [7.36, 5.63, 46.34], [6.8, 8.13, 45.34], [4.35, 6.75, 45.36], [4.98, 8.43, 44.58], [8.65, 8.43, 44.58], [6.2, 5.27, 43.82], [1.31, 6.66, 43.81], [8.11, 9.18, 42.82], [5.65, 7.8, 42.84], [6.28, 9.49, 42.06], [5.66, 6.02, 42.06], [7.5, 6.32, 41.3], [5.66, 4.25, 41.28], [5.12, 6.77, 40.3], [6.95, 8.85, 40.32], [3.29, 7.07, 39.54], [6.96, 7.07, 39.54], [1.46, 7.37, 38.78], [6.96, 5.3, 38.76], [6.42, 7.82, 37.78], [3.96, 6.43, 37.8], [4.59, 8.12, 37.02], [8.26, 8.12, 37.02], [5.81, 4.96, 36.26], [8.3, 6.34, 36.24], [7.76, 8.81, 35.23], [5.23, 7.47, 35.27], [5.94, 9.16, 34.56], [5.24, 5.69, 34.5], [7.11, 5.96, 33.81], [2.32, 7.37, 33.81], [4.72, 6.33, 32.65], [6.37, 8.41, 32.79], [7.34, 9.88, 32.0], [6.65, 6.63, 32.06], [8.31, 7.35, 31.5], [6.62, 5.01, 31.11]], "relaxed_positions_A": [[7.25, 2.7, 7.44], [2.1, 3.82, 8.13], [6.86, 0.21, 8.1], [2.34, 6.11, 7.16], [3.66, 2.52, 9.6], [1.43, 6.84, 9.45], [6.1, 3.53, 9.64], [6.24, 6.15, 9.69], [2.49, 6.08, 11.69], [7.34, 0.01, 11.74], [2.46, 3.44, 11.75], [7.3, 2.58, 11.8], [6.1, 6.02, 13.82], [6.12, 3.46, 13.87], [3.67, 0.0, 13.87], [3.7, 2.64, 13.92], [7.37, 2.64, 15.95], [2.46, 3.46, 16.0], [0.0, 0.0, 16.0], [2.43, 6.02, 16.04], [3.65, 2.56, 18.07], [3.67, 0.0, 18.12], [6.12, 3.46, 18.12], [6.16, 6.1, 18.17], [2.49, 6.1, 20.19], [0.0, 0.0, 20.24], [2.46, 3.46, 20.24], [7.32, 2.56, 20.29], [6.1, 6.02, 22.31], [6.12, 3.46, 22.36], [3.67, 0.0, 22.36], [3.7, 2.64, 22.41], [7.35, 2.64, 24.45], [2.43, 3.48, 24.47], [-0.0, -0.0, 24.48], [2.45, 6.04, 24.56], [3.65, 2.49, 26.49], [1.37, 6.91, 26.75], [6.1, 3.47, 26.63], [6.25, 6.1, 26.63], [2.43, 6.08, 28.96], [6.88, 0.09, 28.22], [2.2, 3.68, 28.24], [7.25, 2.53, 28.82], [4.82, 9.63, 7.44], [7.01, 10.75, 8.13], [4.43, 7.13, 8.1], [7.25, 13.03, 7.16], [8.57, 9.44, 9.6], [6.34, 13.76, 9.45], [3.67, 10.45, 9.64], [3.81, 13.07, 9.69], [7.4, 13.01, 11.69], [4.91, 6.94, 11.74], [7.37, 10.37, 11.75], [4.88, 9.5, 11.8], [3.68, 12.94, 13.82], [3.7, 10.39, 13.87], [8.58, 6.92, 13.87], [8.62, 9.56, 13.92], [4.95, 9.56, 15.95], [7.37, 10.39, 16.0], [4.91, 6.92, 16.0], [7.35, 12.94, 16.04], [8.56, 9.48, 18.07], [8.58, 6.92, 18.12], [3.7, 10.39, 18.12], [3.73, 13.02, 18.17], [7.4, 13.02, 20.19], [4.91, 6.92, 20.24], [7.37, 10.39, 20.24], [4.89, 9.48, 20.29], [3.68, 12.94, 22.31], [3.7, 10.39, 22.36], [8.58, 6.92, 22.36], [8.62, 9.56, 22.41], [4.94, 9.55, 24.39], [7.36, 10.37, 24.49], [4.94, 6.92, 24.48], [7.34, 12.94, 24.56], [8.51, 9.47, 26.59], [6.18, 13.79, 26.69], [3.65, 10.37, 26.52], [3.72, 13.0, 26.64], [7.14, 13.11, 29.0], [4.53, 7.08, 28.11], [7.16, 10.56, 28.58], [4.74, 9.53, 28.7], [7.22, 2.6, 50.33], [1.75, 4.68, 50.43], [2.39, 6.25, 49.6], [1.59, 2.98, 49.59], [3.56, 3.21, 48.94], [1.75, 1.13, 48.92], [1.2, 3.65, 47.8], [3.01, 5.72, 47.82], [6.7, 3.96, 47.1], [3.06, 3.93, 47.1], [4.89, 4.25, 46.35], [3.07, 2.16, 46.32], [2.52, 4.67, 45.33], [7.4, 3.28, 45.34], [8.03, 4.97, 44.57], [4.36, 4.97, 44.57], [1.91, 1.81, 43.81], [4.37, 3.2, 43.79], [3.82, 5.72, 42.81], [1.37, 4.33, 42.82], [1.99, 6.02, 42.05], [1.37, 2.56, 42.04], [3.21, 2.86, 41.28], [1.38, 0.78, 41.27], [0.83, 3.31, 40.28], [2.67, 5.38, 40.3], [6.34, 3.61, 39.52], [2.67, 3.61, 39.52], [4.51, 3.91, 38.76], [2.68, 1.83, 38.75], [2.13, 4.36, 37.76], [7.02, 2.97, 37.78], [7.64, 4.66, 37.0], [3.98, 4.66, 37.0], [1.53, 1.5, 36.23], [4.02, 2.86, 36.22], [3.43, 5.34, 35.22], [0.96, 4.0, 35.25], [1.62, 5.68, 34.47], [0.98, 2.24, 34.44], [2.84, 2.54, 33.74], [5.33, 3.91, 33.71], [7.81, 2.97, 32.62], [2.21, 5.06, 32.64], [2.83, 6.84, 31.96], [2.42, 3.23, 31.96], [4.13, 3.57, 31.2], [2.27, 1.52, 31.13], [5.41, 12.99, 50.33], [4.8, 1.22, 50.43], [5.44, 2.79, 49.6], [7.12, 13.37, 49.59], [9.09, 13.6, 48.94], [7.28, 11.51, 48.92], [4.25, 0.18, 47.8], [6.06, 2.26, 47.82], [2.41, 0.5, 47.1], [6.11, 0.47, 47.1], [0.6, 0.79, 46.35], [8.61, 12.55, 46.32], [5.57, 1.21, 45.33], [5.6, 13.67, 45.34], [3.74, 1.51, 44.57], [7.41, 1.51, 44.57], [7.44, 12.19, 43.81], [2.56, 13.58, 43.79], [6.87, 2.26, 42.81], [4.41, 0.87, 42.82], [5.04, 2.56, 42.05], [6.9, 12.94, 42.04], [8.74, 13.24, 41.28], [6.91, 11.17, 41.27], [6.36, 13.7, 40.28], [5.72, 1.92, 40.3], [2.05, 0.15, 39.52], [5.72, 0.15, 39.52], [0.22, 0.44, 38.76], [8.21, 12.22, 38.75], [5.18, 0.9, 37.76], [5.21, 13.36, 37.78], [3.35, 1.2, 37.0], [7.02, 1.2, 37.0], [7.06, 11.9, 36.24], [9.54, 13.27, 36.19], [6.5, 1.9, 35.2], [4.04, 0.53, 35.21], [4.69, 2.22, 34.45], [6.56, 12.58, 34.41], [8.4, 12.9, 33.59], [1.06, 0.44, 33.7], [6.07, 13.33, 32.57], [5.36, 1.64, 32.61], [5.94, 3.43, 31.88], [7.93, 13.74, 31.87], [9.71, 13.78, 31.21], [7.99, 9.94, 30.17], [8.46, 9.53, 50.33], [2.99, 11.61, 50.43], [3.64, 13.17, 49.6], [2.83, 9.91, 49.59], [4.8, 10.14, 48.94], [2.99, 8.05, 48.92], [2.44, 10.57, 47.8], [4.26, 12.65, 47.82], [7.95, 10.88, 47.1], [4.31, 10.85, 47.1], [6.13, 11.18, 46.35], [4.32, 9.09, 46.32], [3.76, 11.59, 45.33], [8.64, 10.21, 45.34], [9.27, 11.89, 44.57], [5.6, 11.89, 44.57], [3.15, 8.73, 43.81], [5.61, 10.12, 43.79], [5.06, 12.64, 42.81], [2.61, 11.26, 42.82], [3.24, 12.95, 42.05], [2.61, 9.48, 42.04], [4.45, 9.78, 41.28], [2.62, 7.71, 41.27], [2.07, 10.23, 40.28], [3.91, 12.31, 40.3], [7.58, 10.53, 39.52], [3.92, 10.53, 39.52], [5.76, 10.83, 38.76], [3.92, 8.76, 38.75], [3.38, 11.28, 37.76], [8.26, 9.89, 37.78], [8.89, 11.58, 37.0], [5.22, 11.58, 37.0], [2.77, 8.46, 36.28], [5.29, 9.8, 36.27], [4.72, 12.27, 35.18], [2.2, 10.95, 35.25], [2.88, 12.59, 34.42], [2.28, 9.17, 34.49], [4.12, 9.55, 33.86], [6.74, 10.77, 33.74], [1.82, 9.94, 32.69], [3.61, 11.98, 32.64], [4.18, 13.75, 31.92], [3.85, 10.14, 32.02], [5.62, 10.61, 31.43], [3.65, 8.41, 31.34], [4.17, 6.07, 50.33], [6.04, 8.15, 50.43], [6.68, 9.71, 49.6], [5.88, 6.45, 49.59], [7.85, 6.67, 48.94], [6.04, 4.59, 48.92], [5.49, 7.11, 47.8], [7.3, 9.19, 47.82], [3.66, 7.42, 47.1], [7.35, 7.39, 47.1], [1.84, 7.71, 46.35], [7.36, 5.63, 46.32], [6.81, 8.13, 45.33], [4.35, 6.74, 45.34], [4.98, 8.43, 44.57], [8.65, 8.43, 44.57], [6.2, 5.27, 43.81], [1.32, 6.66, 43.79], [8.11, 9.18, 42.81], [5.66, 7.79, 42.82], [6.28, 9.48, 42.05], [5.66, 6.02, 42.04], [7.5, 6.32, 41.28], [5.67, 4.25, 41.27], [5.12, 6.77, 40.28], [6.96, 8.84, 40.3], [3.29, 7.07, 39.52], [6.96, 7.07, 39.52], [1.47, 7.37, 38.76], [6.97, 5.3, 38.75], [6.42, 7.82, 37.76], [3.97, 6.43, 37.78], [4.6, 8.12, 37.0], [8.26, 8.12, 37.0], [5.81, 4.97, 36.25], [8.31, 6.33, 36.24], [7.77, 8.81, 35.22], [5.24, 7.47, 35.26], [5.94, 9.16, 34.53], [5.25, 5.69, 34.47], [7.11, 5.98, 33.8], [2.34, 7.36, 33.8], [4.72, 6.33, 32.65], [6.39, 8.43, 32.76], [7.34, 9.92, 31.97], [6.64, 6.65, 32.03], [8.33, 7.35, 31.51], [6.62, 5.02, 31.12]], "largest_force_eV_per_A": 0.051}, "notes_on_the_results": {"warnings": ["The joined cell has rearranged, moving an atom of F in MgF₂ by 2.2 Å, and another search could end elsewhere.", "The crystals have begun to react or mix, and the values include that. These atoms have lost at least half of their shortest bonds to their own crystal, and are bonded to the other: 1 F of MgF₂ (from Mg to Ga)."]}, "run_times": ["structure search with the learned potential PET-MAD and D3 (280 atoms): 768 s on 16 vCPUs (AMD EPYC).", "r²SCAN+rVV10 potentials and edges of a bulk crystal in our DFT code, 2 runs (6 to 8 atoms): 3 to 8 s each on 16 vCPUs (AMD EPYC).", "HSE06 band edges of a bulk crystal in our DFT code, 2 runs (6 to 8 atoms): 5 to 24 s each on 16 vCPUs (Intel Xeon).", "r²SCAN+rVV10 relaxation of a slab in our DFT code, 3 runs (88 to 280 atoms): 120 to 2,390 s each on 16 vCPUs (AMD EPYC, Intel Xeon).", "r²SCAN+rVV10 single point of a slab in our DFT code, 3 runs (88 to 280 atoms): 100 to 830 s each on 16 vCPUs (AMD EPYC)."]}